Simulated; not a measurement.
{"material": "I222 Ag₂BaSnSe₄(001) on Aea2 Si₂CN₄(100)", "family": "junctions of semiconductors and insulators", "design": {"substrate": "Si2CN4", "film": "Ag2BaSnSe4", "fit": 1}, "method": "One abrupt interface between two stoichiometric slabs in vacuum, at 0 K, with the film strained to the substrate. Each crystal was relaxed beforehand in r²SCAN+rVV10 in VASP. The learned potential PET-MAD ranked its faces and endings, and with D3 chose the arrangement, and but for a ferromagnet set the film's thinning and inner displacements and each slab's far face, which DFT holds as they are. r²SCAN+rVV10 in our DFT code (PAW, 480 eV, dipole correction) relaxed up to 6 Å on each side of the interface, and the same atoms of each slab alone, for up to three pairs of endings. The values are those of the pair with the highest work of separation less what its two cuts cost in the potential. Band edges are those of the unstrained bulk crystals in HSE06, plus any spin–orbit shift from r²SCAN in VASP, lined up by the atoms' potentials in each slab's middle, and followed to the interface along any field there.", "check_against_measurements": {"summary": "The valence offsets were compared with published measurements on 103 pairs, whatever face was measured, and the conduction offsets on 40, many of them derived from measured gaps. They were 0.91 and 0.93 eV off (root mean square). Half of the valence offsets were within 0.38 eV, but 19 missed by over 1 eV, and the worst by 3.9 eV. Sorted afterwards, those with a face that is said to be made neutral by a partly filled plane, or with a warning of a field, did no better than predicting no change, and those with a gap of over 6 eV were about 1.2 eV off. The work and the dipole are unchecked. About a fifth of the library was added after this comparison: most of its magnets, ordered alloys and semimetals, every crystal of over 24 atoms, and those with Pr, Nd or a noble gas.", "properties": {"valence offset": {"bar": "missed, with a mean error in a change of 0.92 eV, against a bar of 0.35 and 1.76 for predicting no change", "least_change_taken_as_resolved": "0.95 eV"}, "conduction offset": {"bar": "missed, with a mean error in a change of 0.70 eV, against a bar of 0.35 and 1.42 for predicting no change", "least_change_taken_as_resolved": "0.95 eV"}}}, "warnings": ["Nothing tests whether the two crystals would react, or whether this interface could be grown. Other faces, endings or oxygen contents can give very different values."], "caution": "Some of these results are doubtful; see the notes after them.", "substrate": {"formula": "Si2CN4", "space_group": "Aea2", "lattice_lengths_A": [5.447, 13.937, 4.835], "face": "(100)", "cells_in_the_ending": 1, "outer_planes_before_relaxing": "SiN, CN₂ at 0.7 Å, SiN at 1.3 Å, SiN at 2.8 Å", "hse06_gap_eV": 5.77, "spin_orbit_coupling_included": false, "bare_ionisation_energy_eV": 7.69, "bare_electron_affinity_eV": 1.92}, "film": {"formula": "Ag2BaSnSe4", "space_group": "I222", "lattice_lengths_A": [7.139, 7.479, 8.349], "face": "(001)", "cells_in_the_ending": 1, "outer_planes_before_relaxing": "AgSe₂, BaSn at 1.5 Å, AgSe₂ at 3.0 Å", "hse06_gap_eV": 0.87, "spin_orbit_coupling_included": true, "bare_ionisation_energy_eV": 4.97, "bare_electron_affinity_eV": 4.09}, "fit": "2 cells of Ag₂BaSnSe₄(001) on 3 of Si₂CN₄(100), with [1-10] along [01-3], in 101.1 Å² and 243 atoms; the film is strained by −2.4% and −3.0% in the plane and +3.6% along its normal", "values": {"valence_offset_eV": 2.39, "conduction_offset_eV": -2.51, "work_of_separation_J_per_m2": 0.54, "shortest_distance_across_A": 2.18, "interface_dipole_eV": -0.33, "alignment": "straddling (type I), with the lower conduction edge in Ag₂BaSnSe₄ and the higher valence edge in Ag₂BaSnSe₄"}, "standard_errors": {}, "definitions": {"valence_offset_eV": "The film's valence edge less the substrate's.", "conduction_offset_eV": "The film's conduction edge less the substrate's.", "work_of_separation_J_per_m2": "The energy to part the interface into two relaxed slabs, with the film still strained.", "shortest_distance_across_A": "The shortest distance between an atom of the substrate and one of the film.", "interface_dipole_eV": "How far joining raises the film's levels against the substrate's, from where a common vacuum level puts them."}, "search": ["the learned potential PET-MAD, with D3's dispersion, relaxed 32 placings, and has a work of separation of 0.53 J/m² for this one", "Si₂CN₄ ends, before relaxing and in one cell of its face, in SiN, CN₂ at 0.7 Å, SiN at 1.3 Å, SiN at 2.8 Å", "Ag₂BaSnSe₄ ends, before relaxing and in one cell of its face, in AgSe₂, BaSn at 1.5 Å, AgSe₂ at 3.0 Å"], "other_endings": [], "bonding": "shortest distance across 2.18 Å (Ag–N, the film's atom first); contacts within 1.17 times their covalent radii and 0.7 Å of both atoms' shortest: Ag–N 1.0 per nm² at 2.18 Å, Se–Si 2.0 per nm² at 2.33–2.36 Å, Ba–N 2.0 per nm² at 2.76–3.03 Å, Ag–Si 1.0 per nm² at 2.88 Å", "structure": {"cell_A": [[7.253, 6.968, 0.0], [-7.253, 6.968, 0.0], [0.0, 0.0, 57.6]], "symbols": "N Si N C N Si N N Si N C N Si N N Si N C N Si N N Si N C N Si N N Si N C N Si N N Si N C N Si N N Si N C N Si N N Si N C N Si N N Si N C N Si N N Si N C N Si N N Si N C N Si N N Si N C N Si N N Si N C N Si N N Si N C N Si N N Si N C N Si N N Si N C N Si N N Si N C N Si N N Si N C N Si N N Si N C N Si N N Si N C N Si N N Si N C N Si N Ag Se Se Ba Sn Se Se Ag Ag Se Se Ba Sn Se Se Ag Ag Se Se Ba Sn Se Se Ag Ag Se Se Ba Sn Se Se Ag Ag Se Se Ba Sn Se Se Ag Ag Se Se Ba Sn Se Se Ag Ag Se Se Ba Sn Se Se Ag Ag Se Se Ba Sn Se Se Ag Ag Se Se Ba Sn Se Se Ag Ag Se Se Ba Sn Se Se Ag Ag Se Se Ba Sn Se Se Ag Ag Se Se Ba Sn Se Se Ag", "substrate_atoms": 147, "positions_from_the_learned_potential_A": [[1.68, 9.65, 6.95], [0.19, 9.3, 7.44], [-0.53, 7.8, 7.38], [-0.29, 6.6, 7.41], [-4.99, 5.42, 7.44], [2.4, 10.76, 7.97], [-0.75, 10.46, 8.24], [1.68, 10.71, 9.58], [0.0, 11.07, 9.7], [-0.27, 12.73, 9.88], [2.2, 6.93, 10.18], [2.19, 8.1, 10.47], [2.42, 9.76, 10.81], [-0.75, 10.16, 10.97], [1.68, 10.14, 12.32], [0.01, 9.78, 12.48], [-0.27, 8.16, 12.86], [-0.24, 6.97, 13.0], [-5.11, 5.77, 13.14], [2.42, 11.12, 13.53], [-0.74, 10.77, 13.68], [1.68, 10.77, 15.04], [0.01, 11.12, 15.2], [-0.27, 12.74, 15.58], [2.18, 6.97, 15.72], [2.14, 8.16, 15.87], [2.42, 9.78, 16.25], [-0.74, 10.14, 16.4], [1.68, 10.14, 17.77], [0.01, 9.78, 17.92], [-0.27, 8.16, 18.31], [-0.24, 6.97, 18.45], [-5.11, 5.77, 18.59], [2.42, 11.12, 18.97], [-0.74, 10.77, 19.13], [1.66, 10.78, 20.51], [0.02, 11.27, 20.62], [-0.16, 12.93, 20.82], [2.27, 7.07, 21.16], [2.21, 8.22, 21.5], [2.45, 9.87, 21.76], [-0.85, 10.52, 22.01], [1.7, 10.35, 23.26], [0.07, 9.91, 23.51], [-0.15, 8.25, 23.64], [0.18, 7.09, 23.52], [-4.4, 5.91, 23.38], [-4.57, 4.46, 24.24], [-0.86, 10.71, 24.66], [-3.15, 9.65, 6.95], [-4.64, 9.3, 7.44], [-5.37, 7.8, 7.38], [-5.12, 6.6, 7.41], [4.68, 5.42, 7.44], [-2.44, 10.76, 7.97], [1.66, 3.5, 8.24], [-3.16, 10.71, 9.58], [2.42, 4.1, 9.7], [2.15, 5.76, 9.88], [-2.63, 6.93, 10.18], [-2.65, 8.1, 10.47], [-2.41, 9.76, 10.81], [1.67, 3.19, 10.97], [-3.15, 10.14, 12.32], [2.42, 2.82, 12.48], [-5.11, 8.16, 12.86], [-5.08, 6.97, 13.0], [4.56, 5.77, 13.14], [-2.41, 11.12, 13.53], [1.68, 3.8, 13.68], [-3.15, 10.77, 15.04], [2.42, 4.15, 15.2], [2.14, 5.77, 15.58], [-2.66, 6.97, 15.72], [-2.69, 8.16, 15.87], [-2.41, 9.78, 16.25], [1.68, 3.17, 16.4], [-3.15, 10.14, 17.77], [2.42, 2.82, 17.92], [-5.11, 8.16, 18.31], [-5.08, 6.97, 18.45], [4.56, 5.77, 18.59], [-2.41, 11.12, 18.97], [1.68, 3.8, 19.13], [-3.17, 10.77, 20.45], [2.43, 4.25, 20.61], [2.29, 5.92, 20.81], [-2.46, 6.99, 21.03], [-2.3, 8.18, 21.16], [-2.41, 9.77, 21.59], [1.67, 3.37, 21.87], [-3.14, 10.18, 23.09], [2.45, 2.94, 23.37], [-5.07, 8.22, 23.47], [-4.72, 7.08, 23.45], [4.93, 5.92, 23.32], [-1.92, 11.29, 23.52], [1.79, 3.77, 24.65], [-0.73, 2.68, 6.95], [-2.22, 2.33, 7.44], [4.3, 7.8, 7.38], [4.55, 6.6, 7.41], [-0.15, 5.42, 7.44], [-0.02, 3.79, 7.97], [-3.17, 3.5, 8.24], [-0.74, 3.74, 9.58], [-2.42, 4.1, 9.7], [-2.69, 5.76, 9.88], [7.04, 6.93, 10.18], [-0.23, 1.13, 10.47], [0.0, 2.79, 10.81], [-3.16, 3.19, 10.97], [-0.74, 3.17, 12.32], [-2.41, 2.82, 12.48], [4.56, 8.16, 12.86], [4.59, 6.97, 13.0], [-0.27, 5.77, 13.14], [0.01, 4.15, 13.53], [-3.15, 3.8, 13.68], [-0.74, 3.8, 15.04], [-2.41, 4.15, 15.2], [-2.69, 5.77, 15.58], [7.01, 6.97, 15.72], [-0.27, 1.2, 15.87], [0.01, 2.82, 16.25], [-3.15, 3.17, 16.4], [-0.74, 3.17, 17.77], [-2.41, 2.82, 17.92], [4.56, 8.16, 18.31], [4.59, 6.97, 18.45], [-0.27, 5.77, 18.59], [0.01, 4.15, 18.97], [-3.15, 3.8, 19.13], [-0.74, 3.82, 20.49], [-2.41, 4.17, 20.64], [-2.65, 5.82, 20.88], [7.09, 7.12, 21.16], [-0.22, 1.31, 21.49], [0.02, 2.97, 21.77], [-3.13, 3.27, 21.93], [-0.7, 3.46, 23.28], [-2.35, 3.02, 23.49], [4.99, 8.28, 23.81], [4.99, 7.11, 23.55], [0.45, 5.93, 23.38], [0.33, 4.47, 24.27], [-3.15, 3.74, 24.77], [-1.68, 6.12, 50.49], [-0.17, 1.12, 50.64], [4.06, 4.14, 50.65], [1.94, 6.11, 48.94], [-1.68, 2.64, 49.28], [-3.15, 8.24, 47.68], [-0.22, 4.0, 47.68], [-1.68, 6.12, 47.52], [1.94, 2.64, 46.32], [3.44, 4.71, 46.25], [0.45, 0.56, 46.25], [-1.68, 2.63, 44.79], [1.94, 6.12, 44.79], [0.46, 4.71, 43.31], [-3.82, 7.52, 43.31], [1.95, 2.64, 43.28], [-1.68, 6.12, 41.97], [-0.2, 1.22, 41.95], [4.09, 4.05, 41.95], [1.94, 6.12, 40.46], [-1.68, 2.64, 40.47], [-3.17, 8.2, 38.99], [-0.2, 4.04, 38.98], [-1.68, 6.12, 38.95], [1.94, 2.64, 37.65], [3.43, 4.7, 37.62], [0.46, 0.57, 37.63], [-1.68, 2.63, 36.14], [1.94, 6.12, 36.14], [0.46, 4.71, 34.66], [-3.82, 7.52, 34.66], [1.95, 2.64, 34.63], [-1.68, 6.12, 33.32], [-0.2, 1.22, 33.3], [4.09, 4.05, 33.3], [1.94, 6.12, 31.82], [-1.68, 2.64, 31.82], [-3.23, 8.22, 30.43], [-0.17, 4.06, 30.41], [5.54, 6.11, 30.26], [1.85, 2.59, 29.33], [3.22, 4.66, 28.68], [-6.68, 7.4, 28.79], [-1.9, 2.35, 27.2], [1.49, 6.09, 27.41], [-0.64, 5.15, 26.28], [-3.12, 7.86, 26.31], [2.6, 3.01, 26.53], [5.57, 6.12, 50.49], [-0.17, 8.09, 50.64], [-3.19, 4.14, 50.65], [-5.31, 6.11, 48.94], [-1.68, 9.6, 49.28], [4.1, 8.24, 47.68], [-0.22, 10.97, 47.68], [5.58, 6.12, 47.52], [1.94, 9.61, 46.32], [-3.81, 4.71, 46.25], [0.45, 7.53, 46.25], [-1.68, 9.6, 44.79], [-5.31, 6.12, 44.79], [0.46, 11.68, 43.31], [3.43, 7.52, 43.31], [1.95, 9.6, 43.28], [5.57, 6.12, 41.97], [-0.2, 8.19, 41.95], [-3.16, 4.05, 41.95], [-5.31, 6.12, 40.46], [-1.68, 9.6, 40.47], [4.09, 8.2, 38.99], [-0.2, 11.01, 38.98], [5.57, 6.12, 38.95], [1.94, 9.6, 37.65], [-3.83, 4.7, 37.62], [0.46, 7.53, 37.63], [-1.68, 9.6, 36.14], [-5.31, 6.12, 36.14], [0.46, 11.68, 34.66], [3.43, 7.52, 34.66], [1.95, 9.6, 34.63], [5.57, 6.12, 33.32], [-0.2, 8.19, 33.3], [-3.16, 4.05, 33.3], [-5.31, 6.12, 31.82], [-1.68, 9.6, 31.82], [4.12, 8.18, 30.29], [-0.21, 11.07, 30.38], [-1.65, 6.18, 30.34], [1.96, 9.65, 29.19], [-3.63, 4.62, 29.1], [0.36, 7.65, 29.09], [-1.26, 10.15, 27.3], [-4.63, 6.41, 27.6], [1.21, 12.03, 25.97], [2.97, 7.38, 25.91], [2.07, 9.64, 26.32]], "relaxed_positions_A": [[1.68, 9.65, 6.95], [0.19, 9.3, 7.44], [-0.53, 7.8, 7.38], [-0.29, 6.6, 7.41], [-4.99, 5.42, 7.44], [2.4, 10.76, 7.97], [-0.75, 10.46, 8.24], [1.68, 10.71, 9.58], [0.0, 11.07, 9.7], [-0.27, 12.73, 9.88], [2.2, 6.93, 10.18], [2.19, 8.1, 10.47], [2.42, 9.76, 10.81], [-0.75, 10.16, 10.97], [1.68, 10.14, 12.32], [0.01, 9.78, 12.48], [-0.27, 8.16, 12.86], [-0.24, 6.97, 13.0], [-5.11, 5.77, 13.14], [2.42, 11.12, 13.53], [-0.74, 10.77, 13.68], [1.68, 10.77, 15.04], [0.01, 11.12, 15.2], [-0.27, 12.74, 15.58], [2.18, 6.97, 15.72], [2.14, 8.16, 15.87], [2.42, 9.78, 16.25], [-0.74, 10.14, 16.4], [1.68, 10.14, 17.77], [0.01, 9.78, 17.92], [-0.27, 8.16, 18.31], [-0.24, 6.97, 18.45], [-5.11, 5.77, 18.59], [2.42, 11.12, 18.97], [-0.74, 10.77, 19.13], [1.66, 10.79, 20.51], [0.01, 11.28, 20.63], [-0.17, 12.94, 20.81], [2.27, 7.07, 21.14], [2.21, 8.23, 21.48], [2.45, 9.87, 21.77], [-0.84, 10.53, 22.02], [1.7, 10.32, 23.27], [0.07, 9.87, 23.51], [-0.18, 8.22, 23.53], [0.17, 7.06, 23.49], [-4.4, 5.87, 23.39], [-4.58, 4.43, 24.26], [-0.85, 10.66, 24.68], [-3.15, 9.65, 6.95], [-4.64, 9.3, 7.44], [-5.37, 7.8, 7.38], [-5.12, 6.6, 7.41], [4.68, 5.42, 7.44], [-2.44, 10.76, 7.97], [1.66, 3.5, 8.24], [-3.16, 10.71, 9.58], [2.42, 4.1, 9.7], [2.15, 5.76, 9.88], [-2.63, 6.93, 10.18], [-2.65, 8.1, 10.47], [-2.41, 9.76, 10.81], [1.67, 3.19, 10.97], [-3.15, 10.14, 12.32], [2.42, 2.82, 12.48], [-5.11, 8.16, 12.86], [-5.08, 6.97, 13.0], [4.56, 5.77, 13.14], [-2.41, 11.12, 13.53], [1.68, 3.8, 13.68], [-3.15, 10.77, 15.04], [2.42, 4.15, 15.2], [2.14, 5.77, 15.58], [-2.66, 6.97, 15.72], [-2.69, 8.16, 15.87], [-2.41, 9.78, 16.25], [1.68, 3.17, 16.4], [-3.15, 10.14, 17.77], [2.42, 2.82, 17.92], [-5.11, 8.16, 18.31], [-5.08, 6.97, 18.45], [4.56, 5.77, 18.59], [-2.41, 11.12, 18.97], [1.68, 3.8, 19.13], [-3.17, 10.77, 20.45], [2.43, 4.25, 20.61], [2.28, 5.92, 20.79], [-2.46, 7.0, 21.01], [-2.28, 8.19, 21.09], [-2.4, 9.77, 21.59], [1.68, 3.37, 21.87], [-3.13, 10.16, 23.09], [2.46, 2.91, 23.36], [-5.07, 8.19, 23.41], [-4.72, 7.04, 23.42], [4.94, 5.89, 23.4], [-1.92, 11.26, 23.56], [1.78, 3.71, 24.66], [-0.73, 2.68, 6.95], [-2.22, 2.33, 7.44], [4.3, 7.8, 7.38], [4.55, 6.6, 7.41], [-0.15, 5.42, 7.44], [-0.02, 3.79, 7.97], [-3.17, 3.5, 8.24], [-0.74, 3.74, 9.58], [-2.42, 4.1, 9.7], [-2.69, 5.76, 9.88], [7.04, 6.93, 10.18], [-0.23, 1.13, 10.47], [0.0, 2.79, 10.81], [-3.16, 3.19, 10.97], [-0.74, 3.17, 12.32], [-2.41, 2.82, 12.48], [4.56, 8.16, 12.86], [4.59, 6.97, 13.0], [-0.27, 5.77, 13.14], [0.01, 4.15, 13.53], [-3.15, 3.8, 13.68], [-0.74, 3.8, 15.04], [-2.41, 4.15, 15.2], [-2.69, 5.77, 15.58], [7.01, 6.97, 15.72], [-0.27, 1.2, 15.87], [0.01, 2.82, 16.25], [-3.15, 3.17, 16.4], [-0.74, 3.17, 17.77], [-2.41, 2.82, 17.92], [4.56, 8.16, 18.31], [4.59, 6.97, 18.45], [-0.27, 5.77, 18.59], [0.01, 4.15, 18.97], [-3.15, 3.8, 19.13], [-0.74, 3.83, 20.49], [-2.41, 4.17, 20.64], [-2.66, 5.83, 20.88], [7.07, 7.13, 21.15], [-0.24, 1.32, 21.47], [0.02, 2.97, 21.77], [-3.13, 3.28, 21.93], [-0.7, 3.45, 23.28], [-2.35, 3.01, 23.49], [4.98, 8.27, 23.8], [4.99, 7.09, 23.58], [0.48, 5.9, 23.41], [0.33, 4.44, 24.29], [-3.16, 3.7, 24.79], [-1.67, 6.13, 50.5], [-0.16, 1.13, 50.64], [4.08, 4.15, 50.65], [1.96, 6.12, 48.95], [-1.67, 2.64, 49.28], [-3.14, 8.25, 47.69], [-0.2, 4.01, 47.69], [-1.66, 6.13, 47.53], [1.96, 2.65, 46.33], [3.46, 4.72, 46.26], [0.46, 0.57, 46.26], [-1.67, 2.64, 44.79], [1.96, 6.13, 44.8], [0.48, 4.72, 43.32], [-3.81, 7.53, 43.31], [1.96, 2.64, 43.28], [-1.67, 6.13, 41.97], [-0.18, 1.23, 41.95], [4.11, 4.06, 41.96], [1.96, 6.12, 40.47], [-1.67, 2.64, 40.47], [-3.15, 8.2, 38.99], [-0.18, 4.05, 38.99], [-1.66, 6.13, 38.96], [1.96, 2.64, 37.65], [3.44, 4.71, 37.63], [0.48, 0.57, 37.63], [-1.67, 2.64, 36.15], [1.96, 6.13, 36.15], [0.48, 4.72, 34.67], [-3.81, 7.53, 34.66], [1.96, 2.64, 34.63], [-1.67, 6.13, 33.33], [-0.18, 1.23, 33.3], [4.11, 4.06, 33.31], [1.96, 6.12, 31.82], [-1.67, 2.64, 31.82], [-3.21, 8.25, 30.4], [-0.16, 4.07, 30.41], [5.6, 6.15, 30.29], [1.82, 2.59, 29.35], [3.23, 4.68, 28.7], [-6.68, 7.4, 28.77], [-1.95, 2.31, 27.19], [1.48, 6.05, 27.4], [-0.66, 5.11, 26.29], [-3.17, 7.89, 26.23], [2.55, 3.07, 26.59], [5.58, 6.13, 50.5], [-0.16, 8.1, 50.64], [-3.17, 4.15, 50.65], [-5.3, 6.12, 48.95], [-1.67, 9.61, 49.28], [4.12, 8.25, 47.69], [-0.2, 10.97, 47.69], [5.59, 6.13, 47.53], [1.96, 9.62, 46.33], [-3.79, 4.72, 46.26], [0.46, 7.54, 46.26], [-1.67, 9.61, 44.79], [-5.29, 6.13, 44.8], [0.48, 11.69, 43.32], [3.44, 7.53, 43.31], [1.96, 9.61, 43.28], [5.58, 6.13, 41.97], [-0.18, 8.2, 41.95], [-3.15, 4.06, 41.96], [-5.29, 6.12, 40.47], [-1.67, 9.61, 40.47], [4.1, 8.2, 38.99], [-0.18, 11.02, 38.99], [5.59, 6.13, 38.96], [1.96, 9.61, 37.65], [-3.81, 4.71, 37.63], [0.48, 7.54, 37.63], [-1.67, 9.61, 36.15], [-5.29, 6.13, 36.15], [0.48, 11.69, 34.67], [3.44, 7.53, 34.66], [1.96, 9.61, 34.63], [5.58, 6.13, 33.33], [-0.18, 8.2, 33.3], [-3.15, 4.06, 33.31], [-5.29, 6.12, 31.82], [-1.67, 9.61, 31.82], [4.13, 8.18, 30.3], [-0.19, 11.08, 30.39], [-1.64, 6.2, 30.37], [1.97, 9.66, 29.24], [-3.61, 4.62, 29.08], [0.39, 7.65, 29.07], [-1.29, 10.11, 27.35], [-4.6, 6.43, 27.59], [1.2, 12.02, 26.0], [2.88, 7.36, 25.83], [1.99, 9.6, 26.41]], "largest_force_eV_per_A": 0.058}, "notes_on_the_results": {"known_limit": "The crystals have begun to react or mix, which the values include, where atoms have lost at least half of their shortest bonds to their own crystal and are bonded to the other: 1 Se of Ag₂BaSnSe₄ (from Ag to Si). Our DFT code often warns that a k-mesh, which is shifted off Γ, lacks the crystal's symmetry. For 107 bulk crystals with that warning, the HSE06 gaps were within 0.1 eV of VASP's. Its effect on the slabs is untested.", "warnings": ["The interface has rearranged, moving an atom of Se in Ag₂BaSnSe₄ by 1.2 Å. The work includes that, and another search could end elsewhere."]}, "run_times": ["structure search with the learned potential PET-MAD and D3 (243 atoms): 917 s on 16 vCPUs (AMD EPYC).", "r²SCAN+rVV10 potentials and edges of a bulk crystal in our DFT code, 2 runs (8 to 14 atoms): 5 to 8 s each on 16 vCPUs (AMD EPYC).", "HSE06 band edges of a bulk crystal in our DFT code, 2 runs (8 to 14 atoms): 16 s each on 16 vCPUs (AMD EPYC).", "r²SCAN+rVV10 relaxation of a slab in our DFT code, 3 runs (96 to 243 atoms): 94 to 827 s each on 16 vCPUs (AMD EPYC).", "r²SCAN+rVV10 single point of a slab in our DFT code, 3 runs (96 to 243 atoms): 38 to 303 s each on 16 vCPUs (AMD EPYC, Intel Xeon)."]}